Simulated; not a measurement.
{"reaction": "Ni(iPr-dad)2 + H → Ni(CH3CH(CH2)NCHCHNCH(CH3)CH3)(iPr-dad) + H2", "what": "Abstraction in the gas: H takes H from C.", "abbreviations": {"iPr-dad": "1,4-diisopropyl-1,4-diazabutadiene, C8H16N2"}, "about": "One reaction of two uncharged molecules in the gas. The first is a precursor for atomic layer or chemical vapour deposition, a fragment of one or the product of its earlier exchanges, and the other a co-reactant, etchant, by-product or radical that it may meet. Such reactions run where doses overlap, and are only analogues of those on a surface. The reaction was listed by rule, so the same pair may react faster in another way, and its molecules may never have been made. Each is taken as a monomer, though some, such as BH3 and many of Al's, dimerise. Formulas show which atoms are joined, and no multiple bonds.", "method": {"program": "PySCF 2.15.1, in Gaussian basis sets with density fitting. Elements beyond Kr have scalar-relativistic core potentials, and lighter ones no relativity.", "search": "The learned potential OrbMol-v2 searched each molecule's shapes, conformers and spins. It sought the path from random guesses with the bonds half made, and by drawing the free molecules together, and followed each saddle down on both sides. Isomers of one complex are taken to interconvert freely.", "structures": "The lowest few forms of each molecule and the lowest path's saddles were relaxed in ωB97X-D3(BJ), in def2-TZVP with def2-SVP on C and H. So were that path's intermediates, and the reactants' complex and the deepest one where the potential binds them by over 34 kJ/mol, in one whole spin. That functional also gave the harmonic vibrations (by finite differences), the dipoles, the Mayer bond orders and the Hirshfeld charges, whose free atoms are spherical, spin-restricted Hartree–Fock ones.", "energies": "Single points on those structures in def2-TZVPD, with no counterpoise correction. ωB97M-V is the main method, and each molecule has the spin that is lowest in it. Open shells are unrestricted, and so is a singlet saddle, pair's complex or molecule with a partly filled d shell, where ωB97X-D3(BJ) finds that lower. Those states were tested for stability only in that functional, from which the others start. The d⁰ molecules of Cr, Ru and Os were tested too, unless a doubt says otherwise, but are taken as open shells only where all four functionals prefer that by 8 kJ/mol or more, since exact exchange favours it. Other singlet molecules are restricted and untested. r²SCAN has no exact exchange, and usually puts barriers too low. Spin–orbit coupling is left out, but for the levels of free O, OH and halogen atoms, which are from separate first-order PBE0 runs in our DFT code.", "thermal_terms": "Ideal gases at 1 bar, of rigid rotors with unscaled harmonic vibrations, each in one conformer. The entropy of modes under about 100 cm⁻¹ is damped by Grimme's formula. All the methods share these terms.", "rates": "Transition-state theory from the free reactants over each saddle, with Eckart's tunnelling. That is in series with their meeting, as hard spheres 5 Å across, and with the products' parting, by detailed balance with such a meeting (or for a single product, with its falling apart at kT/h). They're forward rates, in the limit of high pressure, with any complex in a steady state. An error of 10 kJ/mol changes one eightfold at 300 °C. The shared entropies' error can be tenfold too, and isn't in the spread."}, "known_errors": ["Against measurements on small molecules, ωB97M-V missed three of our five marks. Its reaction enthalpies are off by 7 kJ/mol on average (8%) in 27 cases with no transition metal, which passed, and by 20 (24%) in 14 with one, which missed. Its 16 rates of abstraction are off threefold on average, which passed. Its 12 other rates are off twentyfold, and their changes between like cases by 106%, which missed. The worst are its only two of transition metals: Ti(NMe2)4 with NH3 is ten million times too slow, for no known reason, and Fe(CO)4 with H2, which changes spin, 20,000 times too fast. Its 20 activation energies are off by 7 kJ/mol (42%), which missed. In that order CCSD(T), which lacks that Ti case, is off by 6%, 16%, elevenfold, eightfold and 21%. Four more cases have no calculated rate. Nearly all the rates are of silanes and germanes, and none is of Mo, W, Ru, Rh or Ir, nor of an exchange between centres, a silylation, an addition to an oxo or a transfer of O.", "In 47 random cases with a rate, most of them small, a separate search from other random starts gave one over ten times higher in 1 (2%), by 300,000 times, and over ten times lower in 2.", "DFT refines only the potential's lowest saddle for a stage, unless that fails. "], "molecules": {"Ni(iPr-dad)2": {"spin": "singlet", "other_spins_over_it_kJ_mol": {"triplet, as one determinant that mixes spins (⟨S²⟩ is 2.83 in ωB97M-V), so the pure spin's gap can be far from this": {"ωB97M-V": 22.9, "PW6B95-D3(BJ)": 25.8, "PBE0-D3(BJ)": 22.5, "r²SCAN-D4": 33.0}}, "reacting_bonds": ["C–H 1.10 Å, order 0.97"], "charges_e": ["Ni +0.25", "C -0.12"], "dipole_D": 0.1, "symmetry_number": 1}, "H": {"spin": "doublet", "dipole_D": 0.0, "symmetry_number": 1}, "Ni(CH3CH(CH2)NCHCHNCH(CH3)CH3)(iPr-dad)": {"spin": "doublet", "other_spins_over_it_kJ_mol": {"quartet": {"ωB97M-V": 16.2, "PW6B95-D3(BJ)": 13.8, "PBE0-D3(BJ)": 7.6, "r²SCAN-D4": 35.0}}, "charges_e": ["Ni +0.10"], "dipole_D": 3.79, "symmetry_number": 1}, "H2": {"spin": "singlet", "reacting_bonds": ["H–H 0.76 Å, order 1.00"], "dipole_D": 0.0, "symmetry_number": 2}}, "reaction_enthalpy_at_298_K_kJ_mol": {"ωB97M-V": -13.0, "PW6B95-D3(BJ)": -9.0, "PBE0-D3(BJ)": 11.3, "r²SCAN-D4": -21.1, "range": "32.4 kJ/mol, 238% of their mean size", "signs": "differ"}, "of_which_zero_point_kJ_mol": 2.6, "reaction_entropy_at_298_K_J_mol_K": -7.8, "ωB97M-V_reaction_free_energy_at_1_bar_kJ_mol": {"100 °C": -10.5, "200 °C": -10.3, "300 °C": -10.1, "400 °C": -10.0}, "paths": [{"whole_spin": "doublet", "tries": 224, "path": "The lowest that one search found. A lower one may exist.", "another_search": "Those tries were in two searches, and the other's path is 3.8 powers of ten slower at 300 °C in ωB97M-V.", "stages": [{"saddle_between": "the reactants' complex and the products' complex, by descents on the potential, whose saddle is like this one", "imaginary_mode_cm-1": "1410i", "enthalpy_over_the_free_reactants_at_298_K_kJ_mol": {"ωB97M-V": 35.8, "PW6B95-D3(BJ)": 24.5, "PBE0-D3(BJ)": 21.3, "r²SCAN-D4": 3.0, "range": "32.8 kJ/mol, 155% of their mean size", "signs": "agree"}, "of_which_zero_point_kJ_mol": -6.6, "entropy_at_298_K_J_mol_K": -97.6, "parting": ["C–H 1.39 Å, order 0.44"], "forming": ["H–H 0.93 Å, order 0.54"], "charge_on_the_first_reactants_atoms_e": 0.04, "spin_on_them": 0.61, "structure_Å": "Ni 0.00 0.00 0.00; C -2.76 -2.06 2.29; H -3.27 -2.77 1.62; H -3.20 -1.06 2.12; H -2.98 -2.36 3.33; C -1.25 -2.02 2.04; H -0.84 -3.04 2.20; C -0.56 -1.07 3.01; H -0.72 -1.39 4.05; H 0.52 -1.02 2.82; H -0.96 -0.05 2.89; N -0.97 -1.61 0.66; C -1.33 -2.42 -0.33; H -1.78 -3.40 -0.15; C -1.10 -1.94 -1.64; H -1.39 -2.53 -2.52; N -0.54 -0.75 -1.76; C -0.41 -0.15 -3.09; H -0.19 -0.96 -3.82; C -1.73 0.51 -3.49; H -1.66 0.96 -4.49; H -1.99 1.30 -2.77; H -2.56 -0.23 -3.50; C 0.73 0.85 -3.10; H 0.84 1.32 -4.09; H 1.68 0.37 -2.84; H 0.55 1.64 -2.35; C 2.63 -2.01 1.39; H 1.73 -2.59 1.14; H 3.65 -2.94 1.32; H 2.67 -1.70 2.44; C 2.97 -0.92 0.39; H 3.95 -0.49 0.65; C 3.02 -1.46 -1.04; H 2.03 -1.83 -1.34; H 3.75 -2.29 -1.11; H 3.33 -0.67 -1.74; N 1.95 0.12 0.50; C 2.22 1.25 1.12; H 3.23 1.46 1.51; C 1.17 2.18 1.25; H 1.32 3.16 1.73; N -0.01 1.83 0.77; C -1.12 2.78 0.82; H -1.01 3.41 1.72; C -2.44 2.03 0.91; H -2.56 1.36 0.04; H -2.48 1.41 1.81; H -3.29 2.73 0.92; C -1.07 3.69 -0.41; H -1.88 4.44 -0.38; H -0.11 4.22 -0.47; H -1.19 3.09 -1.33; H 4.36 -3.55 1.26"}], "lowest_complexes_found": [{"what": "the reactants' complex", "enthalpy_over_the_free_reactants_at_298_K_kJ_mol": {"ωB97M-V": -126.7, "PW6B95-D3(BJ)": -118.3, "PBE0-D3(BJ)": -102.8, "r²SCAN-D4": -126.8, "range": "24.0 kJ/mol, 20% of their mean size", "signs": "agree"}, "entropy_at_298_K_J_mol_K": -92.2, "parting": ["C–H 1.10 Å, order 0.96"], "forming": ["H–H 2.27 Å, order 0.00"], "other_bonds_between_the_two": ["Ni–H 1.46 Å, order 0.86"], "charge_on_the_first_reactants_atoms_e": 0.11, "spin_on_them": 1.0}]}], "rates": {"°C": [100, 200, 300, 400], "log10_rate_constant_cm3_per_molecule_and_s": {"ωB97M-V": [-15.9, -14.9, -14.2, -13.7], "PW6B95-D3(BJ)": [-14.4, -13.7, -13.2, -12.8], "PBE0-D3(BJ)": [-14.0, -13.4, -12.9, -12.6], "r²SCAN-D4": [-11.6, -11.4, -11.3, -11.2], "range": [4.3, 3.5, 2.9, 2.5]}, "ωB97M-V_log10_chance_per_collision": [-7.3, -6.3, -5.7, -5.2], "ωB97M-V_limited_at_300_°C_by": "a saddle", "ωB97M-V_tunnelling_factor_at_the_highest_saddle": [4.1, 2.3, 1.8, 1.5]}, "doubts": ["Some of these results are doubtful; see the notes after them."], "notes_on_the_results": {"doubts": ["Ni(iPr-dad)2 mixes spins (⟨S²⟩ is 1.65 in ωB97M-V, for 0), so one determinant describes it poorly, and nothing was projected out.", "In ωB97X-D3(BJ) Ni(CH3CH(CH2)NCHCHNCH(CH3)CH3)(iPr-dad) has a doublet form at least 81 kJ/mol lower, in which a new C–C bond has formed, so it may not last.", "The doublet saddle mixes spins (⟨S²⟩ is 2.38 in ωB97M-V, for 0.75), so one determinant describes it poorly, and nothing was projected out.", "On the potential the doublet saddle's descent towards the products stops in a strained form, about 90 kJ/mol over them. The way between the two wasn't sought, so the barrier may be higher.", "At 100 °C and 1 bar a complex's free energy in ωB97M-V is 81 kJ/mol under both the free reactants' and the products'. So once collisions have cooled it the pair can be held there, and the products may come far more slowly than this rate, which counts only free reactants."]}, "run_times": ["search over shapes, conformers and spins, with the learned potential OrbMol-v2, 2 runs (52 to 53 atoms): 805 to 1,147 s each on 16 vCPUs (AMD EPYC).", "a molecule's relaxations in PySCF, with no result as it passed its time limit, 2 runs: 60,004 s each on 32 vCPUs (AMD EPYC).", "ωB97X-D3(BJ) relaxations and vibrations, and single points in four functionals, in PySCF, 2 runs (52 to 53 atoms): 46,804 to 56,737 s each on 60 vCPUs (Intel Xeon).", "ωB97X-D3(BJ) relaxations and vibrations, and single points in four functionals, in PySCF, 2 runs (1 to 2 atoms): 3 to 8 s each on 4 vCPUs (AMD EPYC).", "search over shapes, conformers and spins, with the learned potential OrbMol-v2 (2 atoms): 12 s on 4 vCPUs (Intel Xeon).", "search for a reaction's path, with the learned potential OrbMol-v2 (54 atoms): 2,985 s on 16 vCPUs (Intel Xeon).", "ωB97X-D3(BJ) saddle search and vibrations, and single points in four functionals, in PySCF, 2 runs (54 atoms): 39,854 to 50,613 s each on 32 vCPUs (Intel Xeon).", "ωB97X-D3(BJ) relaxation of a complex, its vibrations, and single points in four functionals, in PySCF, 2 runs (54 atoms): 47,502 to 49,003 s each on 32 vCPUs (AMD EPYC).", "search for a reaction's path, with the learned potential OrbMol-v2 (54 atoms): 2,173 s on 32 vCPUs (Intel Xeon).", "a repeat in ωB97X-V in PySCF, with no result as it passed its time limit: 60,004 s on 32 vCPUs (AMD EPYC)."]}